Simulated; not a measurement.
{"material": "P2₁/m MoTe₂(001) on P2/c LuTaO₄(11-1)", "family": "metals on semiconductors and insulators", "design": {"substrate": "LuTaO4", "film": "MoTe2 P2_1/m", "fit": 1}, "method": "One abrupt interface between two stoichiometric slabs in vacuum, at 0 K, with the film strained to the substrate. Indices are on the axes of each space group's standard setting. Each crystal was relaxed beforehand in r²SCAN+rVV10 in VASP. The learned potential PET-MAD ranked its faces and endings, and with D3 chose the arrangement, and but for magnetic metals and some other magnets set the film's thinning and inner displacements and each slab's far face, which DFT holds as they are. r²SCAN+rVV10 in our DFT code (PAW, 480 eV, dipole correction) relaxed up to 6 Å on each side of the interface, and the same atoms of each slab alone, for up to three pairs of endings. The values are those of the pair with the highest work of separation less the cost of its two cuts, which is the potential's less what the bare slabs gain in DFT. Band edges are those of the unstrained bulk crystals in HSE06, plus any spin–orbit shift from r²SCAN in VASP, lined up by the atoms' potentials in each slab's middle, and followed to the interface along any field there.", "check_against_measurements": {"summary": "The barriers were compared with published measurements on 249 pairs, whatever face was measured and with a pair's two barriers related by its measured gap, and were 0.45 eV off for electrons and 0.53 for holes (root mean square), with the largest misses on wide gaps. Their differences between two substrates under one metal beat predicting none, though for electrons only narrowly without the gaps of over 5 eV, but those between two metals on one substrate didn't: they were 0.44 eV off against 0.38, though 70% of those measured at 0.2 eV or more had the right sign. The works were compared with those of 62 pairs, mostly from liquid drops on ceramics or glass and then raised by 28% (the median by which the solid metals' calculated surface energies exceed their liquids' measured surface tensions), and were 0.76 J/m² too high on average, most of all on nitrides, SiC and diamond, and their differences were worse than predicting none (1.04 against 0.54 J/m²). The dipole is unchecked. Where two metals' barriers were calculated to differ by 0.65 eV or more, the measured difference was typically a third of that, so a ranking of metals is the calculation's, and may not hold in real contacts. The 25 electron barriers that were calculated at 0.6 eV or less, with 1.5 eV or more for holes, were 0.5 eV too low on average. About a fifth of the library was added after this comparison: most of its magnets, ordered alloys and semimetals, every crystal of over 24 atoms, and those with Pr, Nd or a noble gas. Eleven electron barriers with those metals, seven of them Cr's, were then 0.77 eV off, or 0.43 without Cr on BN, which was 2.2 eV too low. Three more were stopped unfinished.", "properties": {"electron barrier": {"bar": "missed, with an error in a change of substrate of 0.63 eV, against a bar of 0.40 and 1.31 for predicting no change", "least_change_taken_as_resolved": "0.65 eV"}, "hole barrier": {"bar": "missed, with an error in a change of substrate of 0.80 eV, against a bar of 0.40 and 1.71 for predicting no change", "least_change_taken_as_resolved": "0.8 eV"}}, "failed": {"a barrier's change between two metals on one substrate": "an error of 0.44 eV, against a bar of 0.40 and 0.38 for predicting no change", "work of separation": "an error in a change of 1.04 J/m², against a bar of 0.45 and 0.54 for predicting no change"}}, "known_limit": "Against measurements of liquid metals on crystals with a gap, this method's works of separation did worse than predicting no change. They are those of ideal, clean faces, and can be many times the measured ones, above all on diamond, SiC and nitrides. Where our DFT code holds a lanthanide's 4f shell in the core, it uses pslibrary's PAW files with an added f projector. That projector was set by agreement with VASP, so a repeat in VASP isn't wholly independent.", "warnings": ["The 4f electrons of Lu are held in the core, as for a trivalent atom, by pslibrary's PAW files with an added f projector that was set by agreement with VASP.", "Nothing tests how far the two crystals would react in time, or whether this interface could be grown. Other faces, endings or oxygen contents can give very different values."], "caution": "Some of these results are doubtful; see the notes after them.", "substrate": {"formula": "LuTaO4", "space_group": "P2/c", "lattice_lengths_A": [5.021, 5.373, 5.188], "face": "(11-1)", "cells_in_the_ending": 1, "outer_planes_before_relaxing": "O₃, Lu₂TaO at 0.9 Å, TaO at 1.2 Å, O₃ at 2.0 Å", "on_the_relaxed_bare_face": "each element's outermost atom lies at a depth of 0.0 Å for O, 1.1 Å for Ta and 1.1 Å for Lu", "hse06_gap_eV": 5.71, "r2scan_rvv10_gap_without_spin_orbit_coupling_eV": 4.63, "spin_orbit_coupling_included": true, "bare_ionisation_energy_eV": 8.37, "bare_electron_affinity_eV": 2.66}, "film": {"formula": "MoTe2", "space_group": "P2_1/m", "lattice_lengths_A": [6.331, 3.497, 14.167], "face": "(001)", "cells_in_the_ending": 1, "outer_planes_before_relaxing": "Te, Te at 0.6 Å, Mo₂ at 2.1 Å", "on_the_relaxed_bare_face": "each element's outermost atom lies at a depth of 0.0 Å for Te and 2.0 Å for Mo", "note": "The lattice lengths are the unstrained crystal's, and the bare levels the strained film's.", "bare_work_function_eV": 4.69}, "fit": "2 cells of MoTe₂(001) on 1 of LuTaO₄(11-1), with [010] along [101], in 45.0 Å² and 96 atoms; the film is strained by +4.0% and −2.3% in the plane and −0.4% along its normal", "values": {"electron_barrier_eV": 2.66, "hole_barrier_eV": 3.04, "work_of_separation_J_per_m2": 0.44, "shortest_distance_across_A": 3.11, "interface_dipole_eV": -0.64}, "standard_errors": {"interface_dipole_eV": 0.01}, "definitions": {"electron_barrier_eV": "The substrate's conduction edge less the Fermi level.", "hole_barrier_eV": "The Fermi level less the substrate's valence edge.", "work_of_separation_J_per_m2": "The energy to part the interface into two relaxed slabs, with the film still strained.", "shortest_distance_across_A": "The shortest distance between an atom of the substrate and one of the film.", "interface_dipole_eV": "How far joining raises the film's levels against the substrate's, from where a common vacuum level puts them.", "standard_errors": "Rough allowances for tied endings, a field in a slab, charge in r²SCAN's bands or a semimetal's gap on the k-mesh. They aren't statistical, and leave out the method's own error."}, "search": ["the learned potential PET-MAD, with D3's dispersion, relaxed 32 placings of 2 pairs of endings, and has a work of separation of 0.48 J/m² for this one", "LuTaO₄ ends, before relaxing and in one cell of its face, in O₃, Lu₂TaO at 0.9 Å, TaO at 1.2 Å, O₃ at 2.0 Å", "MoTe₂ ends, before relaxing and in one cell of its face, in Te, Te at 0.6 Å, Mo₂ at 2.1 Å"], "other_endings": ["in the same DFT with MoTe₂ ending in another arrangement of the same planes, which ranks 0.00 J/m² behind: electron barrier 2.67 eV, hole barrier 3.04 eV, dipole −0.62 eV and work of separation 0.43 J/m², with a bare work function of 4.71 eV for MoTe₂ and Te–O nearest across (its joined cell's furthest atom, of Te, moved 1.03 Å)", "another pair of endings ties with the first, in this ranking or in the potential's alone, so its values could have come first"], "bonding": "shortest distance across 3.11 Å (Te–O, the film's atom first); contacts within 1.17 times their covalent radii and 0.7 Å of both atoms' shortest: Te–Ta 2.2 per nm² at 3.29 Å, Te–Lu 2.2 per nm² at 3.36 Å", "structure": {"cell_A": [[6.843, 0.0, 0.0], [3.296, 6.574, 0.0], [0.0, 0.0, 44.8]], "symbols": "O O O O Ta Lu Lu Ta O O O O O O O O Ta Lu Lu Ta O O O O O O O O Ta Lu Lu Ta O O O O O O O O Ta Lu Lu Ta O O O O O O O O Ta Lu Lu Ta O O O O O O O O Ta Lu Lu Ta O O O O Te Te Mo Mo Te Te Te Te Mo Mo Te Te Te Te Mo Mo Te Te Te Te Mo Mo Te Te", "substrate_atoms": 72, "positions_from_the_learned_potential_A": [[7.76, 4.82, 6.96], [4.66, 5.22, 7.34], [6.68, 1.03, 7.25], [2.68, 1.46, 7.66], [6.41, 4.19, 8.08], [4.73, 0.65, 8.11], [2.92, 3.73, 8.17], [1.23, 0.35, 8.19], [4.98, 2.84, 8.11], [7.73, 3.22, 9.03], [6.37, 5.77, 9.13], [9.62, 5.78, 9.15], [1.15, 0.76, 10.16], [4.71, 0.95, 10.31], [3.2, 3.27, 10.35], [5.94, 3.73, 10.97], [9.62, 6.28, 11.05], [7.99, 2.81, 11.17], [6.19, 5.98, 11.32], [4.57, 2.56, 11.41], [8.24, 5.09, 11.49], [4.16, 5.5, 12.05], [6.22, 1.35, 12.19], [2.9, 1.42, 12.28], [4.44, 3.03, 13.32], [7.97, 3.1, 13.41], [6.45, 5.5, 13.53], [9.25, 5.91, 14.11], [2.78, 1.9, 14.19], [4.43, 5.04, 14.29], [6.21, 1.59, 14.41], [7.85, 4.73, 14.51], [1.38, 0.72, 14.58], [4.18, 1.13, 15.17], [2.67, 3.54, 15.28], [6.19, 3.6, 15.37], [7.74, 5.21, 16.42], [4.42, 5.28, 16.51], [6.45, 1.11, 16.62], [2.41, 1.52, 17.21], [6.08, 4.08, 17.29], [4.43, 0.65, 17.38], [2.66, 3.77, 17.5], [1.01, 0.34, 17.6], [4.68, 2.9, 17.68], [7.48, 3.31, 18.26], [5.97, 5.72, 18.38], [9.49, 5.78, 18.47], [0.91, 0.79, 19.52], [4.41, 0.89, 19.64], [2.93, 3.31, 19.74], [5.69, 3.71, 20.32], [9.37, 6.26, 20.39], [7.74, 2.83, 20.47], [5.95, 5.99, 20.63], [4.31, 2.54, 20.75], [7.99, 5.08, 20.8], [3.9, 5.52, 21.44], [5.96, 1.3, 21.5], [2.64, 1.45, 21.63], [4.28, 3.02, 22.65], [7.63, 3.07, 22.65], [6.22, 5.57, 22.81], [8.95, 5.94, 23.65], [2.56, 1.88, 23.59], [4.15, 5.06, 23.62], [5.91, 1.62, 23.72], [7.52, 4.6, 23.76], [1.11, 0.78, 24.11], [3.95, 1.18, 24.55], [2.43, 3.57, 24.48], [6.09, 3.8, 24.72], [4.3, 1.2, 37.84], [5.95, 4.47, 37.26], [2.59, 1.92, 35.89], [7.66, 6.11, 35.71], [4.29, 3.56, 34.38], [2.65, 0.25, 33.77], [2.58, 4.24, 30.93], [4.35, 1.03, 30.36], [4.33, 3.55, 28.99], [5.91, 5.98, 28.86], [2.57, 1.95, 27.51], [7.67, 5.31, 26.96], [0.88, 1.2, 37.84], [2.53, 4.47, 37.26], [6.01, 1.92, 35.89], [4.24, 6.11, 35.71], [7.71, 3.56, 34.38], [6.07, 0.25, 33.77], [5.99, 4.29, 30.97], [0.91, 1.04, 30.39], [7.67, 3.58, 29.01], [9.41, 5.97, 28.87], [6.03, 1.92, 27.46], [4.23, 5.24, 26.92]], "relaxed_positions_A": [[7.76, 4.82, 6.96], [4.66, 5.22, 7.34], [6.68, 1.03, 7.25], [2.68, 1.46, 7.66], [6.41, 4.19, 8.08], [4.73, 0.65, 8.11], [2.92, 3.73, 8.17], [1.23, 0.35, 8.19], [4.98, 2.84, 8.11], [7.73, 3.22, 9.03], [6.37, 5.77, 9.13], [9.62, 5.78, 9.15], [1.15, 0.76, 10.16], [4.71, 0.95, 10.31], [3.2, 3.27, 10.35], [5.94, 3.73, 10.97], [9.62, 6.28, 11.05], [7.99, 2.81, 11.17], [6.19, 5.98, 11.32], [4.57, 2.56, 11.41], [8.24, 5.09, 11.49], [4.16, 5.5, 12.05], [6.22, 1.35, 12.19], [2.9, 1.42, 12.28], [4.44, 3.03, 13.32], [7.97, 3.1, 13.41], [6.45, 5.5, 13.53], [9.25, 5.91, 14.11], [2.78, 1.9, 14.19], [4.43, 5.04, 14.29], [6.21, 1.59, 14.41], [7.85, 4.73, 14.51], [1.38, 0.72, 14.58], [4.18, 1.13, 15.17], [2.67, 3.54, 15.28], [6.19, 3.6, 15.37], [7.74, 5.21, 16.42], [4.42, 5.28, 16.51], [6.45, 1.11, 16.62], [2.41, 1.52, 17.21], [6.08, 4.08, 17.29], [4.43, 0.65, 17.38], [2.66, 3.77, 17.5], [1.01, 0.34, 17.6], [4.68, 2.9, 17.68], [7.48, 3.31, 18.26], [5.97, 5.72, 18.38], [9.49, 5.78, 18.47], [0.91, 0.8, 19.52], [4.41, 0.89, 19.62], [2.91, 3.31, 19.72], [5.7, 3.72, 20.3], [9.36, 6.26, 20.38], [7.74, 2.83, 20.45], [5.94, 5.99, 20.61], [4.31, 2.54, 20.71], [7.97, 5.08, 20.79], [3.9, 5.52, 21.41], [5.95, 1.31, 21.48], [2.63, 1.45, 21.59], [4.27, 3.03, 22.62], [7.61, 3.06, 22.61], [6.19, 5.57, 22.76], [8.95, 5.96, 23.61], [2.55, 1.88, 23.54], [4.14, 5.06, 23.57], [5.9, 1.63, 23.67], [7.51, 4.61, 23.71], [1.09, 0.77, 24.05], [3.95, 1.17, 24.48], [2.42, 3.58, 24.42], [6.09, 3.8, 24.68], [4.29, 1.24, 38.01], [5.94, 4.51, 37.44], [2.58, 1.96, 36.06], [7.65, 6.15, 35.89], [4.28, 3.6, 34.56], [2.64, 0.29, 33.94], [2.59, 4.18, 30.97], [4.34, 0.97, 30.39], [4.29, 3.48, 29.01], [5.95, 5.91, 28.86], [2.59, 1.85, 27.48], [7.68, 5.23, 26.94], [0.87, 1.24, 38.01], [2.52, 4.51, 37.44], [6.0, 1.96, 36.06], [4.22, 6.15, 35.89], [7.7, 3.6, 34.56], [6.06, 0.29, 33.94], [6.0, 4.18, 30.96], [0.93, 0.97, 30.4], [7.72, 3.49, 29.02], [9.37, 5.91, 28.88], [6.04, 1.83, 27.47], [4.23, 5.21, 26.93]], "largest_force_eV_per_A": 0.068}, "notes_on_the_results": {"warnings": ["MoTe₂ has few states at its Fermi level, which its faces, strain or doping can therefore move, and it's calculated without spin–orbit coupling."]}, "run_times": ["structure search with the learned potential PET-MAD and D3 (96 atoms): 269 s on 16 vCPUs (AMD EPYC).", "r²SCAN+rVV10 potentials and edges of a bulk crystal in our DFT code (12 atoms): 5 s on 16 vCPUs (AMD EPYC).", "HSE06 band edges of a bulk crystal in our DFT code (12 atoms): 39 s on 16 vCPUs (AMD EPYC).", "r²SCAN+rVV10 relaxation of a slab in our DFT code, 3 runs (72 to 96 atoms): 348 to 2,220 s each on 16 vCPUs (AMD EPYC, Intel Xeon).", "r²SCAN+rVV10 single point of a slab in our DFT code, 2 runs (96 atoms): 938 to 1,339 s each on 60 vCPUs (AMD EPYC, Intel Xeon).", "r²SCAN+rVV10 single point of a slab in our DFT code (72 atoms): 855 s on 16 vCPUs (AMD EPYC).", "r²SCAN+rVV10 relaxation of a slab in our DFT code, 2 runs (24 atoms): 45 to 142 s each on 16 vCPUs (AMD EPYC, Intel Xeon).", "r²SCAN+rVV10 single point of a slab in our DFT code, 2 runs (24 atoms): 41 to 119 s each on 16 vCPUs (AMD EPYC, Intel Xeon)."]}